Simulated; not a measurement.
{"material": "C2/c Pd₅B₂(201) on P4₁2₁2 TeO₂(101)", "family": "metals on semiconductors and insulators", "design": {"substrate": "TeO2", "film": "Pd5B2", "fit": 1}, "method": "One abrupt interface between two stoichiometric slabs in vacuum, at 0 K, with the film strained to the substrate. Indices are on the axes of each space group's standard setting. Each crystal was relaxed beforehand in r²SCAN+rVV10 in VASP. The learned potential PET-MAD ranked its faces and endings, and with D3 chose the arrangement, and but for magnetic metals and some other magnets set the film's thinning and inner displacements and each slab's far face, which DFT holds as they are. r²SCAN+rVV10 in our DFT code (PAW, 480 eV, dipole correction) relaxed up to 6 Å on each side of the interface, and the same atoms of each slab alone, for up to three pairs of endings. The values are those of the pair with the highest work of separation less the cost of its two cuts, which is the potential's less what the bare slabs gain in DFT. Band edges are those of the unstrained bulk crystals in HSE06, plus any spin–orbit shift from r²SCAN in VASP, lined up by the atoms' potentials in each slab's middle, and followed to the interface along any field there.", "check_against_measurements": {"summary": "The barriers were compared with published measurements on 249 pairs, whatever face was measured and with a pair's two barriers related by its measured gap, and were 0.45 eV off for electrons and 0.53 for holes (root mean square), with the largest misses on wide gaps. Their differences between two substrates under one metal beat predicting none, though for electrons only narrowly without the gaps of over 5 eV, but those between two metals on one substrate didn't: they were 0.44 eV off against 0.38, though 70% of those measured at 0.2 eV or more had the right sign. The works were compared with those of 62 pairs, mostly from liquid drops on ceramics or glass and then raised by 28% (the median by which the solid metals' calculated surface energies exceed their liquids' measured surface tensions), and were 0.76 J/m² too high on average, most of all on nitrides, SiC and diamond, and their differences were worse than predicting none (1.04 against 0.54 J/m²). The dipole is unchecked. Where two metals' barriers were calculated to differ by 0.65 eV or more, the measured difference was typically a third of that, so a ranking of metals is the calculation's, and may not hold in real contacts. The 25 electron barriers that were calculated at 0.6 eV or less, with 1.5 eV or more for holes, were 0.5 eV too low on average. About a fifth of the library was added after this comparison: most of its magnets, ordered alloys and semimetals, every crystal of over 24 atoms, and those with Pr, Nd or a noble gas. Eleven electron barriers with those metals, seven of them Cr's, were then 0.77 eV off, or 0.43 without Cr on BN, which was 2.2 eV too low. Three more were stopped unfinished.", "properties": {"electron barrier": {"bar": "missed, with an error in a change of substrate of 0.63 eV, against a bar of 0.40 and 1.31 for predicting no change", "least_change_taken_as_resolved": "0.65 eV"}, "hole barrier": {"bar": "missed, with an error in a change of substrate of 0.80 eV, against a bar of 0.40 and 1.71 for predicting no change", "least_change_taken_as_resolved": "0.8 eV"}}, "failed": {"a barrier's change between two metals on one substrate": "an error of 0.44 eV, against a bar of 0.40 and 0.38 for predicting no change", "work of separation": "an error in a change of 1.04 J/m², against a bar of 0.45 and 0.54 for predicting no change"}}, "known_limit": "Against measurements of liquid metals on crystals with a gap, this method's works of separation did worse than predicting no change. They are those of ideal, clean faces, and can be many times the measured ones, above all on diamond, SiC and nitrides.", "warnings": ["Nothing tests how far the two crystals would react in time, or whether this interface could be grown. Other faces, endings or oxygen contents can give very different values."], "caution": "Some of these results are doubtful; see the notes after them.", "substrate": {"formula": "TeO2", "space_group": "P4_12_12", "lattice_lengths_A": [4.776, 4.776, 7.6], "face": "(101)", "cells_in_the_ending": 1, "outer_planes_before_relaxing": "TeO₂, TeO at 0.9 Å, O at 1.2 Å, TeO at 1.7 Å", "on_the_relaxed_bare_face": "each element's outermost atom lies at a depth of 0.0 Å for O and 0.1 Å for Te", "hse06_gap_eV": 4.13, "r2scan_rvv10_gap_without_spin_orbit_coupling_eV": 3.46, "spin_orbit_coupling_included": true, "bare_ionisation_energy_eV": 7.07, "bare_electron_affinity_eV": 2.94}, "film": {"formula": "Pd5B2", "space_group": "C2/c", "lattice_lengths_A": [12.818, 4.963, 5.477], "face": "(201)", "cells_in_the_ending": 1, "outer_planes_before_relaxing": "Pd₃B, B at 0.4 Å, Pd at 0.8 Å, Pd at 1.6 Å", "on_the_relaxed_bare_face": "each element's outermost atom lies at a depth of 0.0 Å for Pd and 0.1 Å for B", "note": "The lattice lengths are the unstrained crystal's, and the bare levels the strained film's.", "bare_work_function_eV": 4.79}, "fit": "2 cells of Pd₅B₂(201) on 2 of TeO₂(101), with [010] along [010], in 85.7 Å² and 204 atoms; the film is strained by +0.5% and −3.8% in the plane and +2.6% along its normal", "values": {"electron_barrier_eV": 1.87, "hole_barrier_eV": 2.25, "work_of_separation_J_per_m2": 1.33, "shortest_distance_across_A": 1.31, "interface_dipole_eV": -0.02}, "standard_errors": {}, "definitions": {"electron_barrier_eV": "The substrate's conduction edge less the Fermi level.", "hole_barrier_eV": "The Fermi level less the substrate's valence edge.", "work_of_separation_J_per_m2": "The energy to part the interface into two relaxed slabs, with the film still strained.", "shortest_distance_across_A": "The shortest distance between an atom of the substrate and one of the film.", "interface_dipole_eV": "How far joining raises the film's levels against the substrate's, from where a common vacuum level puts them."}, "search": ["the learned potential PET-MAD, with D3's dispersion, relaxed 96 placings of 3 pairs of endings, and has a work of separation of 1.42 J/m² for this one", "TeO₂ ends, before relaxing and in one cell of its face, in TeO₂, TeO at 0.9 Å, O at 1.2 Å, TeO at 1.7 Å", "Pd₅B₂ ends, before relaxing and in one cell of its face, in Pd₃B, B at 0.4 Å, Pd at 0.8 Å, Pd at 1.6 Å"], "other_endings": ["in the same DFT with Pd₅B₂ ending in Pd, Pd₃B at 0.5 Å, B at 0.8 Å, Pd at 1.1 Å, which ranks 0.16 J/m² behind: electron barrier 1.54 eV, hole barrier 2.59 eV, dipole +0.43 eV and work of separation 1.06 J/m², with a bare work function of 4.91 eV for Pd₅B₂ and B–O nearest across (its joined cell's furthest atom, of B, moved 0.54 Å)", "in the same DFT with Pd₅B₂ ending in Pd, Pd at 0.9 Å, Pd₃B at 1.4 Å, B at 1.6 Å, which ranks 0.32 J/m² behind: electron barrier 1.50 eV, hole barrier 2.62 eV, dipole +0.26 eV and work of separation 1.02 J/m², with a bare work function of 4.71 eV for Pd₅B₂ and Pd–O nearest across (its joined cell's furthest atom, of B, moved 0.44 Å)"], "bonding": "shortest distance across 1.31 Å (B–O, the film's atom first); contacts within 1.17 times their covalent radii and 0.7 Å of both atoms' shortest: B–O 2.3 per nm² at 1.31–1.32 Å, Pd–O 3.5 per nm² at 2.21–2.37 Å, B–Te 1.2 per nm² at 2.24 Å, Pd–Te 5.8 per nm² at 2.58–3.03 Å", "structure": {"cell_A": [[4.776, 0.0, 0.0], [0.0, 17.952, 0.0], [0.0, 0.0, 46.08]], "symbols": "Te O O O Te O O Te O O O Te Te O O O Te O O Te O O O Te Te O O O Te O O Te O O O Te Te O O O Te O O Te O O O Te Te O O O Te O O Te O O O Te Te O O O Te O O Te O O O Te Te O O O Te O O Te O O O Te Te O O O Te O O Te O O O Te Te O O O Te O O Te O O O Te Te O O O Te O O Te O O O Te Pd Pd B Pd Pd Pd B Pd Pd B Pd Pd Pd B Pd Pd B Pd Pd Pd B Pd Pd B Pd Pd Pd B Pd Pd B Pd Pd Pd B Pd Pd B Pd Pd Pd B Pd Pd B Pd Pd Pd B Pd Pd B Pd Pd Pd B Pd Pd B Pd Pd Pd B Pd Pd B Pd Pd Pd B Pd Pd B Pd Pd Pd B Pd Pd B Pd Pd Pd B", "substrate_atoms": 120, "positions_from_the_learned_potential_A": [[4.73, 7.47, 7.08], [0.72, 5.41, 7.22], [3.87, 0.23, 6.98], [4.03, 2.97, 7.48], [2.68, 1.7, 7.81], [3.37, 6.71, 8.16], [1.03, 8.15, 8.56], [0.17, 4.39, 8.7], [1.56, 3.12, 8.96], [1.62, 5.57, 9.85], [3.11, 1.05, 9.54], [2.27, 7.32, 9.84], [4.69, 1.4, 10.99], [0.66, 7.74, 11.15], [4.13, 3.18, 11.2], [3.63, 5.8, 11.71], [2.5, 4.29, 12.01], [3.54, 0.51, 12.21], [1.16, 1.86, 12.63], [0.11, 7.05, 12.83], [1.23, 5.57, 13.12], [1.73, 8.14, 13.65], [3.04, 3.69, 13.71], [2.28, 0.96, 13.85], [4.67, 3.95, 15.04], [0.66, 1.22, 15.18], [4.12, 5.74, 15.24], [3.62, 8.32, 15.77], [2.5, 6.83, 16.05], [3.54, 3.05, 16.26], [1.16, 4.4, 16.68], [0.11, 0.62, 16.88], [1.23, 8.11, 17.17], [1.73, 1.71, 17.69], [3.04, 6.23, 17.75], [2.28, 3.5, 17.89], [4.67, 6.49, 19.09], [0.66, 3.76, 19.22], [4.12, 8.29, 19.29], [3.62, 1.88, 19.81], [2.5, 0.4, 20.1], [3.54, 5.59, 20.3], [1.16, 6.94, 20.72], [0.08, 3.14, 20.93], [1.28, 1.7, 21.25], [1.66, 4.4, 21.96], [3.02, 8.77, 21.79], [2.41, 6.21, 21.94], [4.39, 0.24, 23.3], [0.98, 6.67, 23.52], [4.13, 2.08, 23.18], [3.69, 4.69, 23.63], [2.35, 3.43, 23.99], [3.92, 8.05, 24.61], [0.24, 0.08, 25.39], [4.77, 6.14, 25.08], [1.39, 4.61, 25.29], [1.2, 7.07, 26.41], [3.35, 2.74, 25.63], [1.84, 8.96, 26.69], [4.73, 16.44, 7.08], [0.72, 14.39, 7.22], [3.87, 9.21, 6.98], [4.03, 11.95, 7.48], [2.68, 10.67, 7.81], [3.37, 15.68, 8.16], [1.03, 17.13, 8.56], [0.17, 13.37, 8.7], [1.56, 12.1, 8.96], [1.62, 14.55, 9.85], [3.11, 10.03, 9.54], [2.27, 16.29, 9.84], [4.69, 10.37, 10.99], [0.66, 16.72, 11.15], [4.13, 12.16, 11.2], [3.63, 14.77, 11.71], [2.5, 13.27, 12.01], [3.54, 9.48, 12.21], [1.16, 10.84, 12.63], [0.11, 16.03, 12.83], [1.23, 14.54, 13.12], [1.73, 17.12, 13.65], [3.04, 12.67, 13.71], [2.28, 9.93, 13.85], [4.67, 12.93, 15.04], [0.66, 10.19, 15.18], [4.12, 14.72, 15.24], [3.62, 17.29, 15.77], [2.5, 15.81, 16.05], [3.54, 12.02, 16.26], [1.16, 13.38, 16.68], [0.11, 9.59, 16.88], [1.23, 17.08, 17.17], [1.73, 10.68, 17.69], [3.04, 15.21, 17.75], [2.28, 12.47, 17.89], [4.67, 15.47, 19.09], [0.66, 12.73, 19.22], [4.12, 17.26, 19.29], [3.62, 10.86, 19.81], [2.5, 9.37, 20.1], [3.54, 14.57, 20.3], [1.16, 15.92, 20.72], [0.08, 12.11, 20.91], [1.26, 10.69, 21.24], [1.74, 13.22, 21.81], [3.15, 17.72, 21.75], [2.27, 15.03, 21.97], [0.17, 9.0, 23.3], [0.69, 15.3, 23.41], [4.17, 10.8, 23.45], [3.69, 13.38, 23.88], [2.57, 11.8, 24.06], [2.65, 17.9, 24.15], [1.49, 9.58, 24.64], [0.14, 14.48, 25.05], [1.36, 13.09, 25.3], [2.01, 15.8, 25.89], [3.33, 11.41, 25.89], [2.01, 17.69, 25.99], [1.45, 1.52, 39.1], [2.42, 4.03, 38.34], [2.83, 9.07, 38.04], [0.03, 5.51, 38.02], [3.91, 1.75, 37.81], [2.43, 7.0, 38.05], [0.53, 3.46, 37.83], [0.0, 8.42, 37.52], [1.53, 2.07, 36.39], [1.02, 6.85, 36.53], [4.11, 3.73, 35.98], [2.27, 8.73, 35.95], [1.73, 5.03, 35.88], [3.46, 1.72, 35.67], [4.04, 6.6, 35.38], [2.44, 0.19, 34.45], [2.97, 5.11, 34.17], [4.76, 1.73, 34.0], [1.68, 6.88, 33.91], [2.39, 3.08, 33.91], [2.92, 8.67, 33.77], [0.1, 4.63, 33.41], [4.04, 7.25, 32.52], [1.24, 3.26, 32.06], [1.76, 8.8, 32.0], [2.42, 5.04, 31.96], [1.75, 1.2, 31.9], [1.16, 6.82, 31.63], [4.09, 2.68, 31.46], [0.05, 5.27, 30.57], [2.99, 1.27, 30.18], [2.34, 6.79, 29.78], [1.87, 3.18, 29.96], [4.76, 8.17, 30.0], [3.12, 4.93, 29.24], [0.14, 0.77, 29.44], [4.31, 3.36, 28.51], [3.46, 8.14, 28.4], [1.97, 4.56, 27.57], [2.49, 1.2, 28.08], [4.29, 6.26, 27.97], [3.11, 2.96, 26.9], [3.84, 10.5, 39.1], [0.03, 13.0, 38.34], [0.44, 0.09, 38.04], [2.42, 14.48, 38.02], [1.52, 10.72, 37.81], [0.05, 15.97, 38.05], [2.91, 12.43, 37.83], [2.39, 17.39, 37.52], [3.91, 11.04, 36.39], [3.41, 15.82, 36.53], [1.72, 12.71, 35.98], [4.66, 17.71, 35.95], [4.12, 14.01, 35.88], [1.08, 10.7, 35.67], [1.66, 15.58, 35.38], [0.06, 9.17, 34.45], [0.58, 14.09, 34.17], [2.38, 10.71, 34.0], [4.07, 15.86, 33.91], [0.0, 12.05, 33.91], [0.53, 17.64, 33.77], [2.48, 13.61, 33.41], [1.62, 16.21, 32.5], [3.56, 12.18, 32.1], [4.14, 17.78, 32.0], [0.02, 13.94, 31.97], [4.13, 10.16, 31.89], [3.52, 15.76, 31.75], [1.66, 11.66, 31.42], [2.42, 14.24, 30.54], [0.49, 10.26, 30.08], [4.69, 15.74, 29.94], [4.16, 12.11, 29.91], [2.4, 17.15, 29.99], [0.66, 13.84, 29.38], [2.43, 9.7, 29.47], [1.76, 12.21, 28.48], [0.91, 17.02, 28.64], [4.03, 13.8, 27.74], [4.67, 10.07, 28.0], [1.65, 15.2, 27.98], [3.26, 12.03, 27.06]], "relaxed_positions_A": [[4.73, 7.47, 7.08], [0.72, 5.41, 7.22], [3.87, 0.23, 6.98], [4.03, 2.97, 7.48], [2.68, 1.7, 7.81], [3.37, 6.71, 8.16], [1.03, 8.15, 8.56], [0.17, 4.39, 8.7], [1.56, 3.12, 8.96], [1.62, 5.57, 9.85], [3.11, 1.05, 9.54], [2.27, 7.32, 9.84], [4.69, 1.4, 10.99], [0.66, 7.74, 11.15], [4.13, 3.18, 11.2], [3.63, 5.8, 11.71], [2.5, 4.29, 12.01], [3.54, 0.51, 12.21], [1.16, 1.86, 12.63], [0.11, 7.05, 12.83], [1.23, 5.57, 13.12], [1.73, 8.14, 13.65], [3.04, 3.69, 13.71], [2.28, 0.96, 13.85], [4.67, 3.95, 15.04], [0.66, 1.22, 15.18], [4.12, 5.74, 15.24], [3.62, 8.32, 15.77], [2.5, 6.83, 16.05], [3.54, 3.05, 16.26], [1.16, 4.4, 16.68], [0.11, 0.62, 16.88], [1.23, 8.11, 17.17], [1.73, 1.71, 17.69], [3.04, 6.23, 17.75], [2.28, 3.5, 17.89], [4.67, 6.49, 19.09], [0.66, 3.76, 19.22], [4.12, 8.29, 19.29], [3.62, 1.88, 19.81], [2.5, 0.4, 20.1], [3.54, 5.59, 20.3], [1.16, 6.94, 20.72], [0.09, 3.14, 20.93], [1.28, 1.7, 21.23], [1.65, 4.4, 21.94], [3.0, 8.75, 21.78], [2.4, 6.19, 21.93], [4.46, 0.21, 23.26], [1.12, 6.67, 23.59], [4.18, 2.04, 23.23], [3.69, 4.68, 23.63], [2.39, 3.43, 24.05], [4.12, 8.16, 24.7], [0.36, -0.0, 25.34], [4.86, 6.19, 25.11], [1.41, 4.59, 25.34], [1.13, 6.95, 26.61], [3.4, 2.76, 25.67], [2.05, 8.82, 26.96], [4.73, 16.44, 7.08], [0.72, 14.39, 7.22], [3.87, 9.21, 6.98], [4.03, 11.95, 7.48], [2.68, 10.67, 7.81], [3.37, 15.68, 8.16], [1.03, 17.13, 8.56], [0.17, 13.37, 8.7], [1.56, 12.1, 8.96], [1.62, 14.55, 9.85], [3.11, 10.03, 9.54], [2.27, 16.29, 9.84], [4.69, 10.37, 10.99], [0.66, 16.72, 11.15], [4.13, 12.16, 11.2], [3.63, 14.77, 11.71], [2.5, 13.27, 12.01], [3.54, 9.48, 12.21], [1.16, 10.84, 12.63], [0.11, 16.03, 12.83], [1.23, 14.54, 13.12], [1.73, 17.12, 13.65], [3.04, 12.67, 13.71], [2.28, 9.93, 13.85], [4.67, 12.93, 15.04], [0.66, 10.19, 15.18], [4.12, 14.72, 15.24], [3.62, 17.29, 15.77], [2.5, 15.81, 16.05], [3.54, 12.02, 16.26], [1.16, 13.38, 16.68], [0.11, 9.59, 16.88], [1.23, 17.08, 17.17], [1.73, 10.68, 17.69], [3.04, 15.21, 17.75], [2.28, 12.47, 17.89], [4.67, 15.47, 19.09], [0.66, 12.73, 19.22], [4.12, 17.26, 19.29], [3.62, 10.86, 19.81], [2.5, 9.37, 20.1], [3.54, 14.57, 20.3], [1.16, 15.92, 20.72], [0.07, 12.14, 20.91], [1.24, 10.69, 21.24], [1.69, 13.25, 21.73], [3.15, 17.74, 21.74], [2.26, 15.02, 21.96], [0.2, 9.09, 23.26], [0.73, 15.29, 23.44], [4.1, 10.8, 23.4], [3.6, 13.43, 23.88], [2.41, 11.68, 24.03], [2.77, 17.78, 24.14], [1.57, 9.84, 24.44], [0.05, 14.37, 24.98], [1.22, 12.96, 25.29], [2.24, 15.78, 25.97], [3.26, 11.41, 25.85], [2.12, 17.64, 25.96], [1.43, 1.41, 39.16], [2.41, 3.92, 38.39], [2.82, 8.96, 38.1], [0.02, 5.4, 38.07], [3.89, 1.64, 37.87], [2.42, 6.89, 38.11], [0.51, 3.35, 37.89], [-0.01, 8.31, 37.57], [1.51, 1.96, 36.45], [1.0, 6.74, 36.59], [4.09, 3.62, 36.03], [2.26, 8.62, 36.0], [1.72, 4.92, 35.94], [3.45, 1.61, 35.73], [4.03, 6.49, 35.43], [2.43, 0.08, 34.5], [2.95, 5.0, 34.22], [4.75, 1.62, 34.06], [1.67, 6.77, 33.96], [2.37, 2.97, 33.97], [2.91, 8.56, 33.83], [0.08, 4.52, 33.47], [4.01, 7.13, 32.55], [1.2, 3.14, 32.11], [1.7, 8.7, 32.08], [2.42, 4.9, 32.05], [1.71, 1.08, 31.93], [1.15, 6.69, 31.75], [4.05, 2.56, 31.55], [0.06, 5.14, 30.63], [2.97, 1.18, 30.21], [2.37, 6.64, 29.93], [1.85, 3.06, 30.01], [4.8, 8.08, 30.02], [3.11, 4.79, 29.32], [0.13, 0.63, 29.53], [4.29, 3.2, 28.6], [3.4, 7.92, 28.52], [1.91, 4.41, 27.65], [2.45, 1.12, 28.08], [4.32, 6.08, 28.09], [3.12, 2.85, 26.95], [3.82, 10.39, 39.16], [0.02, 12.9, 38.39], [0.43, -0.02, 38.1], [2.4, 14.37, 38.07], [1.51, 10.61, 37.87], [0.03, 15.86, 38.11], [2.9, 12.33, 37.89], [2.38, 17.28, 37.57], [3.9, 10.93, 36.45], [3.39, 15.72, 36.59], [1.71, 12.6, 36.03], [4.64, 17.6, 36.0], [4.1, 13.9, 35.94], [1.06, 10.59, 35.73], [1.64, 15.47, 35.43], [0.04, 9.06, 34.5], [0.57, 13.98, 34.22], [2.36, 10.6, 34.06], [4.06, 15.75, 33.96], [-0.01, 11.94, 33.97], [0.52, 17.53, 33.83], [2.47, 13.5, 33.47], [1.6, 16.11, 32.54], [3.57, 12.08, 32.15], [4.1, 17.68, 32.07], [0.01, 13.85, 32.04], [4.08, 10.04, 31.92], [3.51, 15.65, 31.78], [1.65, 11.55, 31.5], [2.44, 14.14, 30.58], [0.48, 10.2, 30.13], [4.74, 15.65, 30.01], [4.19, 12.05, 29.98], [2.42, 17.07, 30.0], [0.7, 13.75, 29.39], [2.42, 9.59, 29.58], [1.82, 12.11, 28.55], [0.92, 16.92, 28.64], [4.01, 13.71, 27.81], [4.67, 10.08, 28.06], [1.64, 15.11, 27.99], [3.3, 11.91, 27.07]], "largest_force_eV_per_A": 0.037}, "notes_on_the_results": {"warnings": ["The joined cell has rearranged, moving an atom of B in Pd₅B₂ by 2.2 Å, and another search could end elsewhere.", "The crystals have begun to react or mix, and the values include that. These atoms have lost at least half of their shortest bonds to their own crystal, and are bonded to the other: 1 Te of TeO₂ (from O to B) and 1 O of TeO₂ (from Te to Pd)."]}, "run_times": ["structure search with the learned potential PET-MAD and D3 (204 atoms): 945 s on 16 vCPUs (AMD EPYC).", "r²SCAN+rVV10 potentials and edges of a bulk crystal in our DFT code (12 atoms): 5 s on 16 vCPUs (AMD EPYC).", "HSE06 band edges of a bulk crystal in our DFT code (12 atoms): 10 s on 16 vCPUs (AMD EPYC).", "r²SCAN+rVV10 relaxation of a slab in our DFT code, 8 runs (84 to 204 atoms): 141 to 3,847 s each on 16 vCPUs (AMD EPYC, Intel Xeon).", "r²SCAN+rVV10 single point of a slab in our DFT code (204 atoms): 463 s on 60 vCPUs (Intel Xeon).", "r²SCAN+rVV10 single point of a slab in our DFT code, 6 runs (84 to 204 atoms): 96 to 823 s each on 16 vCPUs (AMD EPYC, Intel Xeon)."]}